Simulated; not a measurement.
{"material": "I4₁/a SrWO₄(101) on I4₁/a HfGeO₄(001)", "family": "junctions of semiconductors and insulators", "design": {"substrate": "HfGeO4", "film": "SrWO4", "fit": 1}, "method": "One abrupt interface between two stoichiometric slabs in vacuum, at 0 K, with the film strained to the substrate. Indices are on the axes of each space group's standard setting. Each crystal was relaxed beforehand in r²SCAN+rVV10 in VASP. The learned potential PET-MAD ranked its faces and endings, and with D3 chose the arrangement, and but for magnetic metals and some other magnets set the film's thinning and inner displacements and each slab's far face, which DFT holds as they are. r²SCAN+rVV10 in our DFT code (PAW, 480 eV, dipole correction) relaxed up to 6 Å on each side of the interface, and the same atoms of each slab alone, for up to three pairs of endings. The values are those of the pair with the highest work of separation less the cost of its two cuts, which is the potential's less what the bare slabs gain in DFT. Band edges are those of the unstrained bulk crystals in HSE06, plus any spin–orbit shift from r²SCAN in VASP, lined up by the atoms' potentials in each slab's middle, and followed to the interface along any field there.", "check_against_measurements": {"summary": "The valence offsets were compared with published measurements on 103 pairs, whatever face was measured, and the conduction offsets on 40, many of them derived from measured gaps. They were 0.91 and 0.93 eV off (root mean square). Half of the valence offsets were within 0.38 eV, but 19 missed by over 1 eV, and the worst by 3.9 eV. Sorted afterwards, those with a face that is said to be made neutral by a partly filled plane, or with a warning of a field, did no better than predicting no change, and those with a gap of over 6 eV were about 1.2 eV off. The work and the dipole are unchecked. About a fifth of the library was added after this comparison: most of its magnets, ordered alloys and semimetals, every crystal of over 24 atoms, and those with Pr, Nd or a noble gas.", "properties": {"valence offset": {"bar": "missed, with a mean error in a change of 0.92 eV, against a bar of 0.35 and 1.76 for predicting no change", "least_change_taken_as_resolved": "0.95 eV"}, "conduction offset": {"bar": "missed, with a mean error in a change of 0.70 eV, against a bar of 0.35 and 1.42 for predicting no change", "least_change_taken_as_resolved": "0.95 eV"}}}, "known_limit": "Our DFT code often warns that a k-mesh, which is shifted off Γ, lacks the crystal's symmetry. For 107 bulk crystals with that warning, the HSE06 gaps were within 0.1 eV of VASP's. Its effect on the slabs is untested.", "warnings": ["Nothing tests how far the two crystals would react in time, or whether this interface could be grown. Other faces, endings or oxygen contents can give very different values."], "substrate": {"formula": "HfGeO4", "space_group": "I4_1/a", "lattice_lengths_A": [4.846, 4.846, 10.453], "face": "(001)", "cells_in_the_ending": 1, "outer_planes_before_relaxing": "O₂, HfGe at 0.9 Å, O₂ at 1.7 Å, O₂ at 2.6 Å", "on_the_relaxed_bare_face": "each element's outermost atom lies at a depth of 0.0 Å for O, 0.7 Å for Ge and 1.0 Å for Hf", "hse06_gap_eV": 6.24, "r2scan_rvv10_gap_without_spin_orbit_coupling_eV": 5.04, "spin_orbit_coupling_included": true, "bare_ionisation_energy_eV": 8.93, "bare_electron_affinity_eV": 2.69}, "film": {"formula": "SrWO4", "space_group": "I4_1/a", "lattice_lengths_A": [5.406, 5.406, 11.843], "face": "(101)", "cells_in_the_ending": 1, "outer_planes_before_relaxing": "SrO, O at 0.5 Å, O at 0.9 Å, WO at 1.4 Å", "on_the_relaxed_bare_face": "each element's outermost atom lies at a depth of 0.0 Å for O, 0.3 Å for Sr and 1.2 Å for W", "note": "The lattice lengths are the unstrained crystal's, and the bare levels the strained film's.", "hse06_gap_eV": 5.95, "r2scan_rvv10_gap_without_spin_orbit_coupling_eV": 4.91, "spin_orbit_coupling_included": true, "bare_ionisation_energy_eV": 6.64, "bare_electron_affinity_eV": 0.69}, "fit": "2 cells of SrWO₄(101) on 3 of HfGeO₄(001), with [11-1] along [110], in 70.4 Å² and 222 atoms; the film is strained by +4.3% and −4.0% in the plane and +0.1% along its normal", "values": {"valence_offset_eV": 1.01, "conduction_offset_eV": 0.72, "work_of_separation_J_per_m2": 0.63, "shortest_distance_across_A": 2.17, "interface_dipole_eV": -1.28, "alignment": "staggered (type II), with the lower conduction edge in HfGeO₄ and the higher valence edge in SrWO₄"}, "standard_errors": {}, "definitions": {"valence_offset_eV": "The film's valence edge less the substrate's.", "conduction_offset_eV": "The film's conduction edge less the substrate's.", "work_of_separation_J_per_m2": "The energy to part the interface into two relaxed slabs, with the film still strained.", "shortest_distance_across_A": "The shortest distance between an atom of the substrate and one of the film.", "interface_dipole_eV": "How far joining raises the film's levels against the substrate's, from where a common vacuum level puts them."}, "search": ["the learned potential PET-MAD, with D3's dispersion, relaxed 32 placings, and has a work of separation of 0.63 J/m² for this one", "HfGeO₄ ends, before relaxing and in one cell of its face, in O₂, HfGe at 0.9 Å, O₂ at 1.7 Å, O₂ at 2.6 Å", "SrWO₄ ends, before relaxing and in one cell of its face, in SrO, O at 0.5 Å, O at 0.9 Å, WO at 1.4 Å"], "other_endings": [], "bonding": "shortest distance across 2.17 Å (O–Hf, the film's atom first); contacts within 1.17 times their covalent radii and 0.7 Å of both atoms' shortest: O–Hf 1.4 per nm² at 2.17 Å, Sr–O 5.7 per nm² at 2.55–2.67 Å, Sr–Ge 1.4 per nm² at 3.10 Å", "structure": {"cell_A": [[4.846, 4.846, 0.0], [-9.691, 4.846, 0.0], [0.0, 0.0, 51.2]], "symbols": "O O Hf Ge O O O O Hf Ge O O O O Hf Ge O O O O Hf Ge O O O O Hf Ge O O O O Hf Ge O O O O Hf Ge O O O O Hf Ge O O O O Hf Ge O O O O Hf Ge O O O O Hf Ge O O O O Hf Ge O O O O Hf Ge O O O O Hf Ge O O O O Hf Ge O O O O Hf Ge O O O O Hf Ge O O O O Hf Ge O O O O Hf Ge O O O O Hf Ge O O O O Hf Ge O O Sr O O O W O O W O O O Sr Sr O O O W O O W O O O Sr Sr O O O W O O W O O O Sr Sr O O O W O O W O O O Sr Sr O O O W O O W O O O Sr Sr O O O W O O W O O O Sr Sr O O O W O O W O O O Sr Sr O O O W O O W O O O Sr", "substrate_atoms": 126, "positions_from_the_learned_potential_A": [[-5.9, 3.6, 6.64], [-3.8, 6.09, 6.64], [-2.42, 7.27, 7.61], [-4.85, 4.84, 7.36], [-1.24, 5.72, 8.31], [-3.6, 8.81, 8.31], [-3.53, 6.42, 9.33], [-6.17, 3.27, 9.33], [-2.42, 4.84, 10.14], [-4.85, 7.27, 10.15], [-4.0, 8.58, 11.0], [-0.84, 5.96, 11.0], [-3.26, 5.97, 11.91], [-6.43, 3.72, 11.91], [-4.85, 4.85, 12.78], [-2.42, 7.27, 12.78], [-3.72, 8.11, 13.64], [-1.12, 6.43, 13.64], [-5.97, 4.01, 14.52], [-3.72, 5.68, 14.52], [-4.85, 7.27, 15.39], [-2.42, 4.85, 15.39], [-1.58, 6.15, 16.25], [-3.26, 8.39, 16.25], [-5.68, 3.54, 17.14], [-4.01, 6.15, 17.14], [-2.42, 7.27, 18.0], [-4.85, 4.85, 18.0], [-1.31, 5.68, 18.86], [-3.54, 8.85, 18.86], [-3.54, 6.42, 19.8], [-6.16, 3.26, 19.82], [-2.44, 4.84, 20.63], [-4.85, 7.26, 20.63], [-3.97, 8.56, 21.46], [-0.86, 5.97, 21.46], [-3.29, 6.0, 22.57], [-6.35, 3.73, 22.61], [-4.81, 4.9, 23.39], [-2.43, 7.3, 23.44], [-3.71, 8.3, 24.14], [-1.14, 6.25, 24.15], [-5.9, 8.45, 6.64], [1.05, 1.24, 6.64], [-7.27, 7.27, 7.61], [-4.85, 9.69, 7.36], [-6.09, 5.72, 8.31], [1.24, 3.97, 8.31], [1.32, 1.58, 9.33], [-6.17, 8.11, 9.33], [-7.27, 4.84, 10.14], [-0.0, 2.42, 10.15], [0.84, 3.73, 11.0], [-5.69, 5.96, 11.0], [-8.11, 5.97, 11.91], [3.26, 3.72, 11.91], [0.0, 0.0, 12.78], [2.42, 2.42, 12.78], [1.12, 3.26, 13.64], [-5.97, 6.43, 13.64], [3.72, 4.01, 14.52], [-8.57, 5.68, 14.52], [0.0, 2.42, 15.39], [-7.27, 4.85, 15.39], [-6.43, 6.15, 16.25], [1.58, 3.54, 16.25], [-5.68, 8.39, 17.14], [0.84, 1.3, 17.14], [2.42, 2.42, 18.0], [0.0, 0.0, 18.0], [-6.13, 5.68, 18.88], [1.3, 4.01, 18.86], [1.32, 1.58, 19.75], [-6.14, 8.1, 19.77], [-7.25, 4.85, 20.63], [-0.01, 2.4, 20.58], [0.84, 3.69, 21.44], [-5.7, 5.98, 21.53], [-8.18, 5.99, 22.38], [3.29, 3.71, 22.37], [-4.85, 9.66, 23.15], [2.38, 2.45, 23.19], [1.2, 3.45, 24.09], [-6.2, 6.37, 24.18], [-1.05, 3.6, 6.64], [1.05, 6.09, 6.64], [-2.42, 2.42, 7.61], [0.0, 4.84, 7.36], [-1.24, 0.88, 8.31], [-3.6, 3.97, 8.31], [1.32, 6.42, 9.33], [-1.32, 3.27, 9.33], [2.42, 4.84, 10.14], [-0.0, 7.27, 10.15], [-4.0, 3.73, 11.0], [-0.84, 1.12, 11.0], [1.58, 5.97, 11.91], [-1.58, 3.72, 11.91], [-0.0, 4.85, 12.78], [-2.42, 2.42, 12.78], [-3.72, 3.26, 13.64], [-1.12, 1.58, 13.64], [-1.12, 4.01, 14.52], [1.12, 5.68, 14.52], [-4.85, 2.42, 15.39], [2.42, 4.85, 15.39], [-1.58, 1.3, 16.25], [-3.26, 3.54, 16.25], [-0.84, 3.54, 17.14], [0.84, 6.15, 17.14], [-2.42, 2.42, 18.0], [-0.0, 4.85, 18.0], [-1.3, 0.84, 18.86], [-3.55, 4.01, 18.88], [1.29, 6.44, 19.78], [-1.32, 3.27, 19.77], [2.42, 4.85, 20.59], [-4.83, 2.45, 20.66], [-4.01, 3.76, 21.5], [-0.85, 1.1, 21.41], [1.57, 5.93, 22.39], [-1.57, 3.7, 22.45], [-0.02, 4.83, 23.12], [-2.39, 2.36, 23.3], [-3.69, 3.18, 24.12], [-1.11, 1.42, 24.05], [2.42, 5.21, 44.24], [-5.87, 3.01, 44.56], [-0.01, 0.61, 44.04], [-4.51, 7.56, 43.62], [1.14, 1.76, 43.34], [-6.96, 5.8, 43.07], [2.94, 3.92, 42.26], [-5.08, 8.13, 42.05], [-1.97, 7.29, 41.82], [-8.9, 4.55, 41.3], [-2.58, 1.88, 40.95], [-6.38, 4.67, 40.81], [-0.4, 1.28, 39.6], [3.15, 4.02, 39.5], [-7.55, 6.3, 39.09], [-2.32, 8.42, 38.71], [-6.5, 7.52, 38.33], [-2.42, 2.02, 38.08], [-9.52, 4.78, 37.42], [-7.87, 4.14, 37.16], [2.5, 3.24, 36.79], [-6.82, 5.36, 36.4], [-2.97, 7.64, 36.0], [2.99, 5.53, 35.9], [1.69, 2.11, 34.67], [-9.3, 4.86, 34.57], [-3.04, 2.29, 34.17], [2.19, 4.41, 33.79], [-4.41, 8.36, 33.41], [-2.75, 7.7, 33.16], [-7.43, 5.62, 32.5], [1.49, 4.97, 32.24], [-5.1, 8.92, 31.87], [-2.3, 1.35, 31.48], [-5.71, 3.59, 31.13], [0.21, 1.54, 30.93], [-5.93, 7.81, 29.79], [-7.25, 5.72, 29.67], [-3.36, 7.9, 29.29], [-0.67, 0.37, 28.91], [-7.24, 4.35, 28.52], [1.72, 3.77, 28.35], [-2.89, 1.8, 27.48], [-1.26, 1.04, 27.35], [-7.91, 5.0, 27.04], [-0.13, 2.3, 26.84], [3.54, 4.59, 26.15], [-0.09, 7.27, 26.24], [-4.85, 5.21, 44.24], [1.4, 3.01, 44.56], [-2.44, 5.46, 44.04], [-2.09, 2.71, 43.62], [-1.28, 6.61, 43.34], [0.31, 5.8, 43.07], [-4.32, 3.92, 42.26], [-2.66, 3.29, 42.05], [0.45, 2.44, 41.82], [-1.64, 4.55, 41.3], [-5.0, 6.72, 40.95], [0.89, 4.67, 40.81], [-2.82, 6.12, 39.6], [-4.12, 4.02, 39.5], [-0.29, 6.3, 39.09], [0.1, 3.58, 38.71], [-4.07, 2.67, 38.33], [-4.84, 6.86, 38.08], [-2.26, 4.78, 37.42], [-0.6, 4.14, 37.16], [-4.77, 3.24, 36.79], [0.45, 5.36, 36.4], [-0.55, 2.79, 36.0], [-4.28, 5.53, 35.9], [-0.73, 6.96, 34.67], [-2.03, 4.86, 34.57], [-5.47, 7.14, 34.17], [-5.08, 4.41, 33.79], [-1.99, 3.51, 33.41], [-0.33, 2.85, 33.16], [-0.17, 5.62, 32.5], [-5.78, 4.97, 32.24], [-2.68, 4.07, 31.87], [-4.73, 6.2, 31.48], [1.56, 3.59, 31.14], [-2.18, 6.34, 30.88], [-3.52, 2.96, 29.7], [-0.07, 5.77, 29.5], [-1.03, 3.17, 29.31], [-3.15, 5.09, 28.39], [0.02, 4.33, 28.42], [-5.56, 3.78, 28.21], [-5.33, 6.84, 27.56], [-3.85, 6.01, 27.03], [-0.5, 4.94, 26.84], [-2.61, 7.16, 26.55], [-4.35, 5.08, 25.54], [2.25, 2.47, 26.3]], "relaxed_positions_A": [[-5.9, 3.6, 6.64], [-3.8, 6.09, 6.64], [-2.42, 7.27, 7.61], [-4.85, 4.84, 7.36], [-1.24, 5.72, 8.31], [-3.6, 8.81, 8.31], [-3.53, 6.42, 9.33], [-6.17, 3.27, 9.33], [-2.42, 4.84, 10.14], [-4.85, 7.27, 10.15], [-4.0, 8.58, 11.0], [-0.84, 5.96, 11.0], [-3.26, 5.97, 11.91], [-6.43, 3.72, 11.91], [-4.85, 4.85, 12.78], [-2.42, 7.27, 12.78], [-3.72, 8.11, 13.64], [-1.12, 6.43, 13.64], [-5.97, 4.01, 14.52], [-3.72, 5.68, 14.52], [-4.85, 7.27, 15.39], [-2.42, 4.85, 15.39], [-1.58, 6.15, 16.25], [-3.26, 8.39, 16.25], [-5.68, 3.54, 17.14], [-4.01, 6.15, 17.14], [-2.42, 7.27, 18.0], [-4.85, 4.85, 18.0], [-1.31, 5.68, 18.85], [-3.54, 8.85, 18.86], [-3.55, 6.42, 19.8], [-6.16, 3.26, 19.81], [-2.44, 4.84, 20.63], [-4.86, 7.26, 20.64], [-3.99, 8.57, 21.46], [-0.85, 5.95, 21.45], [-3.3, 6.0, 22.55], [-6.36, 3.72, 22.6], [-4.81, 4.91, 23.39], [-2.43, 7.29, 23.45], [-3.71, 8.29, 24.13], [-1.14, 6.25, 24.14], [-5.9, 8.45, 6.64], [1.05, 1.24, 6.64], [-7.27, 7.27, 7.61], [-4.85, 9.69, 7.36], [-6.09, 5.72, 8.31], [1.24, 3.97, 8.31], [1.32, 1.58, 9.33], [-6.17, 8.11, 9.33], [-7.27, 4.84, 10.14], [-0.0, 2.42, 10.15], [0.84, 3.73, 11.0], [-5.69, 5.96, 11.0], [-8.11, 5.97, 11.91], [3.26, 3.72, 11.91], [0.0, 0.0, 12.78], [2.42, 2.42, 12.78], [1.12, 3.26, 13.64], [-5.97, 6.43, 13.64], [3.72, 4.01, 14.52], [-8.57, 5.68, 14.52], [0.0, 2.42, 15.39], [-7.27, 4.85, 15.39], [-6.43, 6.15, 16.25], [1.58, 3.54, 16.25], [-5.68, 8.39, 17.14], [0.84, 1.3, 17.14], [2.42, 2.42, 18.0], [0.0, 0.0, 18.0], [-6.14, 5.68, 18.87], [1.3, 4.01, 18.86], [1.31, 1.57, 19.76], [-6.14, 8.1, 19.76], [-7.26, 4.84, 20.65], [-0.01, 2.39, 20.59], [0.84, 3.69, 21.44], [-5.71, 5.99, 21.52], [-8.2, 5.98, 22.39], [3.29, 3.71, 22.37], [-4.88, 9.66, 23.21], [2.37, 2.45, 23.19], [1.2, 3.45, 24.09], [-6.19, 6.36, 24.16], [-1.05, 3.6, 6.64], [1.05, 6.09, 6.64], [-2.42, 2.42, 7.61], [0.0, 4.84, 7.36], [-1.24, 0.88, 8.31], [-3.6, 3.97, 8.31], [1.32, 6.42, 9.33], [-1.32, 3.27, 9.33], [2.42, 4.84, 10.14], [-0.0, 7.27, 10.15], [-4.0, 3.73, 11.0], [-0.84, 1.12, 11.0], [1.58, 5.97, 11.91], [-1.58, 3.72, 11.91], [0.0, 4.85, 12.78], [-2.42, 2.42, 12.78], [-3.72, 3.26, 13.64], [-1.12, 1.58, 13.64], [-1.12, 4.01, 14.52], [1.12, 5.68, 14.52], [-4.85, 2.42, 15.39], [2.42, 4.85, 15.39], [-1.58, 1.3, 16.25], [-3.26, 3.54, 16.25], [-0.84, 3.54, 17.14], [0.84, 6.15, 17.14], [-2.42, 2.42, 18.0], [0.0, 4.85, 18.0], [-1.3, 0.84, 18.85], [-3.55, 4.01, 18.86], [1.29, 6.44, 19.77], [-1.31, 3.27, 19.76], [2.41, 4.84, 20.6], [-4.84, 2.44, 20.66], [-4.01, 3.76, 21.49], [-0.86, 1.1, 21.42], [1.55, 5.94, 22.38], [-1.58, 3.7, 22.43], [-0.02, 4.83, 23.14], [-2.41, 2.37, 23.28], [-3.7, 3.19, 24.1], [-1.14, 1.46, 24.04], [2.48, 5.25, 44.15], [-5.8, 3.04, 44.47], [0.05, 0.64, 43.95], [-4.45, 7.59, 43.53], [1.21, 1.79, 43.25], [-6.89, 5.83, 42.99], [3.01, 3.95, 42.17], [-5.01, 8.16, 41.96], [-1.9, 7.32, 41.73], [-8.84, 4.58, 41.22], [-2.51, 1.91, 40.87], [-6.32, 4.7, 40.72], [-0.33, 1.31, 39.51], [3.21, 4.05, 39.41], [-7.49, 6.33, 39.0], [-2.26, 8.45, 38.62], [-6.43, 7.55, 38.25], [-2.36, 2.05, 37.99], [-9.46, 4.82, 37.33], [-7.8, 4.17, 37.07], [2.56, 3.27, 36.7], [-6.75, 5.39, 36.31], [-2.91, 7.67, 35.91], [3.06, 5.57, 35.81], [1.76, 2.15, 34.59], [-9.24, 4.89, 34.49], [-2.98, 2.32, 34.08], [2.25, 4.44, 33.7], [-4.34, 8.39, 33.33], [-2.69, 7.73, 33.07], [-7.37, 5.65, 32.41], [1.56, 5.01, 32.15], [-5.04, 8.95, 31.78], [-2.24, 1.38, 31.39], [-5.65, 3.63, 31.02], [0.27, 1.56, 30.86], [-5.87, 7.85, 29.75], [-7.21, 5.77, 29.58], [-3.28, 7.92, 29.21], [-0.59, 0.38, 28.79], [-7.16, 4.38, 28.46], [1.79, 3.82, 28.26], [-2.79, 1.76, 27.35], [-1.16, 1.0, 27.21], [-7.83, 4.99, 26.96], [-0.04, 2.28, 26.72], [3.69, 4.54, 25.99], [-0.04, 7.27, 26.23], [-4.79, 5.25, 44.15], [1.47, 3.04, 44.47], [-2.37, 5.49, 43.95], [-2.03, 2.75, 43.53], [-1.22, 6.64, 43.25], [0.38, 5.83, 42.99], [-4.26, 3.95, 42.17], [-2.59, 3.32, 41.96], [0.52, 2.47, 41.73], [-1.57, 4.58, 41.22], [-4.93, 6.76, 40.87], [0.95, 4.7, 40.72], [-2.76, 6.16, 39.51], [-4.06, 4.05, 39.41], [-0.22, 6.33, 39.0], [0.16, 3.61, 38.62], [-4.01, 2.71, 38.25], [-4.78, 6.9, 37.99], [-2.19, 4.82, 37.33], [-0.53, 4.17, 37.07], [-4.7, 3.27, 36.7], [0.52, 5.39, 36.31], [-0.49, 2.82, 35.91], [-4.21, 5.57, 35.81], [-0.67, 6.99, 34.59], [-1.97, 4.89, 34.49], [-5.4, 7.17, 34.08], [-5.02, 4.44, 33.7], [-1.92, 3.54, 33.33], [-0.27, 2.89, 33.07], [-0.1, 5.65, 32.41], [-5.71, 5.01, 32.15], [-2.61, 4.1, 31.78], [-4.66, 6.23, 31.39], [1.6, 3.63, 31.03], [-2.12, 6.38, 30.85], [-3.43, 2.98, 29.64], [-0.02, 5.83, 29.38], [-0.95, 3.18, 29.21], [-3.05, 5.09, 28.34], [0.08, 4.37, 28.34], [-5.47, 3.84, 28.14], [-5.26, 6.85, 27.54], [-3.79, 6.01, 27.0], [-0.44, 4.92, 26.74], [-2.56, 7.15, 26.48], [-4.33, 5.09, 25.5], [2.35, 2.47, 26.29]], "largest_force_eV_per_A": 0.058}, "run_times": ["structure search with the learned potential PET-MAD and D3 (222 atoms): 488 s on 16 vCPUs (Intel Xeon).", "r²SCAN+rVV10 potentials and edges of a bulk crystal in our DFT code, 2 runs (12 atoms): 6 s each on 16 vCPUs (AMD EPYC).", "HSE06 band edges of a bulk crystal in our DFT code, 2 runs (12 atoms): 11 to 15 s each on 16 vCPUs (AMD EPYC, Intel Xeon).", "r²SCAN+rVV10 relaxation of a slab in our DFT code, 3 runs (96 to 222 atoms): 114 to 3,048 s each on 16 vCPUs (Intel Xeon).", "r²SCAN+rVV10 single point of a slab in our DFT code, 3 runs (96 to 222 atoms): 69 to 907 s each on 16 vCPUs (Intel Xeon)."]}